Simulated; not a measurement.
{"formula": "Zr3Zn2In", "space_group": "P4/mmm", "property": "plasma frequency and Fermi velocity", "method": {"name": "r²SCAN", "program": "The DFT code and BoltzTraP2 26.3.1", "known_error": "In our tests on 28 metals, its plasma frequencies missed the measured ones by 13% in the median and were mostly too high, most of all in the magnets Fe and FeSn, at 1.7 and 2.6 times the measured."}, "notes": ["BoltzTraP2 interpolated the bands from 180 irreducible k-points. The sums over the Fermi surface are at 300 K, without spin–orbit coupling. The plasma frequency is Drude's, unscreened. All electrons are taken to have one mean free path λ, which isn't calculated. Correlations that make electrons heavier are left out."], "structure": {"cell": {"a": 3.138, "c": 11.891}, "sites": [["Zr", "1a", 0, 0, 0], ["Zr", "2g", 0, 0, 0.3142], ["Zn", "2h", 0.5, 0.5, 0.1575], ["In", "1d", 0.5, 0.5, 0.5]], "relaxed_in": "r²SCAN", "starting_structure": "a guess, made by putting other elements into a known structure and scaling its cell"}, "values": {"plasma_frequency_eV": 3.28, "rms_fermi_velocity_1e5_m_per_s": 3.31, "resistivity_times_mean_free_path_1e-16_ohm_m2": 16.5, "lowest_plasma_frequency_eV": 2.68, "highest_plasma_frequency_eV": 3.55, "resistivity_times_mean_free_path_along_best_axis_1e-16_ohm_m2": 13.5, "resistivity_times_mean_free_path_along_worst_axis_1e-16_ohm_m2": 29.8}, "ground_state": {"method": "r²SCAN", "program": "dft", "energy_above_hull_meV_per_atom": 39, "magnetic_order": "none"}, "notes_on_the_results": {"notes": ["The plasma frequency is 3.55 eV in the ab plane and 2.68 along c, with a root mean square of 3.28. On their own k-mesh, these sums have 0.74 states per eV and atom at the Fermi level.", "The resistivity times λ is 13.5 × 10⁻¹⁶ Ω m² in the ab plane and 29.8 along c, with a harmonic mean of 16.5."]}, "run_times": {"this_property": ["r²SCAN single point with band energies, 2 runs (6 atoms, 392 k-points): 21 s (bands at 84 k-points) and 21 s (bands at 180 k-points) on 4 vCPUs (Intel Xeon).", "r²SCAN single point with band energies (6 atoms, 392 k-points, bands at 320 k-points): 10 s on 16 vCPUs (Intel Xeon).", "BoltzTraP2, band interpolation and Boltzmann transport, 2 runs (6 atoms, 6 bands): 7 s (84 irreducible k-points) and 7 s (180 irreducible k-points) on 4 vCPUs (AMD EPYC).", "Together these used 6.4 vCPU-minutes."]}}